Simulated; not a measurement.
{"material": "Fm-3m HoS(100) on Pbam Bi₂Al₄O₉(010)", "family": "metals on semiconductors and insulators", "design": {"substrate": "Bi2Al4O9", "film": "HoS", "fit": 1}, "method": "One abrupt interface between two stoichiometric slabs in vacuum, at 0 K, with the film strained to the substrate. Indices are on the axes of each space group's standard setting. Each crystal was relaxed beforehand in r²SCAN+rVV10 in VASP. The learned potential PET-MAD ranked its faces and endings, and with D3 chose the arrangement, and but for magnetic metals and some other magnets set the film's thinning and inner displacements and each slab's far face, which DFT holds as they are. r²SCAN+rVV10 in our DFT code (PAW, 480 eV, dipole correction) relaxed up to 6 Å on each side of the interface, and the same atoms of each slab alone, for up to three pairs of endings. The values are those of the pair with the highest work of separation less the cost of its two cuts, which is the potential's less what the bare slabs gain in DFT. Band edges are those of the unstrained bulk crystals in HSE06, plus any spin–orbit shift from r²SCAN in VASP, lined up by the atoms' potentials in each slab's middle, and followed to the interface along any field there.", "check_against_measurements": {"summary": "The barriers were compared with published measurements on 249 pairs, whatever face was measured and with a pair's two barriers related by its measured gap, and were 0.45 eV off for electrons and 0.53 for holes (root mean square), with the largest misses on wide gaps. Their differences between two substrates under one metal beat predicting none, though for electrons only narrowly without the gaps of over 5 eV, but those between two metals on one substrate didn't: they were 0.44 eV off against 0.38, though 70% of those measured at 0.2 eV or more had the right sign. The works were compared with those of 62 pairs, mostly from liquid drops on ceramics or glass and then raised by 28% (the median by which the solid metals' calculated surface energies exceed their liquids' measured surface tensions), and were 0.76 J/m² too high on average, most of all on nitrides, SiC and diamond, and their differences were worse than predicting none (1.04 against 0.54 J/m²). The dipole is unchecked. Where two metals' barriers were calculated to differ by 0.65 eV or more, the measured difference was typically a third of that, so a ranking of metals is the calculation's, and may not hold in real contacts. The 25 electron barriers that were calculated at 0.6 eV or less, with 1.5 eV or more for holes, were 0.5 eV too low on average. About a fifth of the library was added after this comparison: most of its magnets, ordered alloys and semimetals, every crystal of over 24 atoms, and those with Pr, Nd or a noble gas. Eleven electron barriers with those metals, seven of them Cr's, were then 0.77 eV off, or 0.43 without Cr on BN, which was 2.2 eV too low. Three more were stopped unfinished.", "properties": {"electron barrier": {"bar": "missed, with an error in a change of substrate of 0.63 eV, against a bar of 0.40 and 1.31 for predicting no change", "least_change_taken_as_resolved": "0.65 eV"}, "hole barrier": {"bar": "missed, with an error in a change of substrate of 0.80 eV, against a bar of 0.40 and 1.71 for predicting no change", "least_change_taken_as_resolved": "0.8 eV"}}, "failed": {"a barrier's change between two metals on one substrate": "an error of 0.44 eV, against a bar of 0.40 and 0.38 for predicting no change", "work of separation": "an error in a change of 1.04 J/m², against a bar of 0.45 and 0.54 for predicting no change"}}, "warnings": ["The 4f electrons of Ho are held in the core, as for a trivalent atom, by pslibrary's PAW files with an added f projector that was set by agreement with VASP.", "Only those faces of Bi₂Al₄O₉ that have small cells were tried, so it may have one of lower energy.", "Nothing tests how far the two crystals would react in time, or whether this interface could be grown. Other faces, endings or oxygen contents can give very different values."], "caution": "Some of these results are doubtful; see the notes after them.", "substrate": {"formula": "Bi2Al4O9", "space_group": "Pbam", "lattice_lengths_A": [7.695, 8.102, 5.677], "face": "(010)", "cells_in_the_ending": 1, "outer_planes_before_relaxing": "Bi, O₂ at 0.3 Å, Al at 1.4 Å, O₂ at 2.1 Å", "on_the_relaxed_bare_face": "each element's outermost atom lies at a depth of 0.0 Å for Bi, 0.3 Å for O and 1.5 Å for Al", "hse06_gap_eV": 3.86, "r2scan_rvv10_gap_without_spin_orbit_coupling_eV": 3.17, "spin_orbit_coupling_included": true, "bare_ionisation_energy_eV": 6.43, "bare_electron_affinity_eV": 2.57}, "film": {"formula": "HoS", "space_group": "Fm-3m", "lattice_lengths_A": [5.457, 5.457, 5.457], "face": "(100)", "cells_in_the_ending": 1, "outer_planes_before_relaxing": "HoS, HoS at 2.7 Å", "on_the_relaxed_bare_face": "each element's outermost atom lies at a depth of 0.0 Å for S and 0.4 Å for Ho", "note": "The lattice lengths are the unstrained crystal's, and the bare levels the strained film's.", "bare_work_function_eV": 2.56}, "fit": "6 cells of HoS(100) on 2 of Bi₂Al₄O₉(010), with [011] along [100], in 87.4 Å² and 210 atoms; the film is strained by −0.3% and −1.9% in the plane and +0.4% along its normal", "values": {"electron_barrier_eV": 0.65, "hole_barrier_eV": 3.21, "work_of_separation_J_per_m2": 1.14, "shortest_distance_across_A": 2.01, "interface_dipole_eV": -0.66}, "standard_errors": {}, "definitions": {"electron_barrier_eV": "The substrate's conduction edge less the Fermi level.", "hole_barrier_eV": "The Fermi level less the substrate's valence edge.", "work_of_separation_J_per_m2": "The energy to part the interface into two relaxed slabs, with the film still strained.", "shortest_distance_across_A": "The shortest distance between an atom of the substrate and one of the film.", "interface_dipole_eV": "How far joining raises the film's levels against the substrate's, from where a common vacuum level puts them."}, "search": ["the learned potential PET-MAD, with D3's dispersion, relaxed 32 placings, and has a work of separation of 1.16 J/m² for this one", "Bi₂Al₄O₉ ends, before relaxing and in one cell of its face, in Bi, O₂ at 0.3 Å, Al at 1.4 Å, O₂ at 2.1 Å", "HoS ends, before relaxing and in one cell of its face, in HoS, HoS at 2.7 Å", "the potential has no spin, and was given Y in place of Ho"], "other_endings": [], "bonding": "shortest distance across 2.01 Å (Ho–O, the film's atom first); contacts within 1.17 times their covalent radii and 0.7 Å of both atoms' shortest: Ho–O 6.9 per nm² at 2.01–2.22 Å, S–Bi 2.3 per nm² at 2.86–2.93 Å, Ho–Bi 3.4 per nm² at 3.00–3.49 Å", "structure": {"cell_A": [[0.0, 7.695, 0.0], [-11.353, 0.0, 0.0], [0.0, 0.0, 50.4]], "symbols": "Bi O O Al O O Al Al O O O Al Bi O O O O Bi Al O O Al Al O O O Al Bi O O O O Bi Al O O Al Al O O O Al Bi O O O O Bi Al O O Al Al O O O Al Bi O O O O Bi Al O O Al Al O O O Al O O Bi Bi O O Al O O Al Al O O O Al Bi O O O O Bi Al O O Al Al O O O Al Bi O O O O Bi Al O O Al Al O O O Al Bi O O O O Bi Al O O Al Al O O O Al Bi O O O O Bi Al O O Al Al O O O Al O O Bi Ho S Ho S Ho S Ho S Ho S Ho S Ho S Ho S Ho S Ho S Ho S Ho S Ho S Ho S Ho S Ho S Ho S Ho S Ho S Ho S Ho S Ho S Ho S Ho S Ho S Ho S Ho S Ho S Ho S Ho S", "substrate_atoms": 150, "positions_from_the_learned_potential_A": [[-5.78, 1.95, 7.52], [-4.01, 2.85, 7.76], [-1.24, 3.17, 8.69], [-2.86, 2.62, 9.05], [-2.79, 0.83, 9.34], [-5.61, 0.73, 9.27], [-1.41, 7.64, 10.21], [-4.19, 7.62, 10.2], [-3.33, 3.44, 10.52], [-5.65, 6.53, 10.66], [-2.81, 6.43, 10.58], [-2.91, 4.88, 11.42], [-5.55, 2.69, 11.4], [-4.23, 0.92, 11.76], [-1.41, 0.93, 11.75], [-1.45, 4.78, 12.45], [-4.29, 4.86, 12.54], [-5.74, 6.42, 12.8], [-2.81, 1.15, 12.83], [-2.85, 2.78, 13.46], [-5.68, 2.75, 13.59], [-4.2, 3.85, 14.15], [-1.48, 3.85, 14.15], [-2.84, 0.0, 14.15], [-5.68, 4.95, 14.7], [-2.84, 4.91, 14.85], [-2.84, 6.55, 15.46], [-5.68, 1.28, 15.48], [-4.26, 2.87, 15.82], [-1.42, 2.87, 15.82], [-1.42, 6.72, 16.53], [-4.26, 6.72, 16.53], [-5.68, 5.13, 16.86], [-2.84, 2.7, 16.88], [-2.84, 1.06, 17.49], [-5.68, 1.1, 17.64], [-1.48, 0.0, 18.2], [-4.2, 0.0, 18.2], [-2.84, 3.85, 18.2], [-5.68, 6.59, 18.75], [-2.84, 6.64, 18.9], [-2.84, 4.99, 19.51], [-5.68, 2.56, 19.53], [-4.26, 0.97, 19.87], [-1.42, 0.97, 19.87], [-1.42, 4.82, 20.58], [-4.26, 4.82, 20.58], [-5.68, 6.41, 20.91], [-2.84, 1.14, 20.93], [-2.84, 2.79, 21.54], [-5.68, 2.75, 21.69], [-4.2, 3.85, 22.25], [-1.48, 3.85, 22.25], [-2.84, 0.0, 22.25], [-5.69, 4.93, 22.85], [-2.84, 4.89, 22.94], [-2.87, 6.52, 23.52], [-5.62, 1.29, 23.58], [-4.23, 2.9, 23.96], [-1.42, 2.9, 23.95], [-1.45, 6.69, 24.6], [-4.28, 6.7, 24.6], [-5.77, 5.0, 24.98], [-2.82, 2.78, 25.06], [-2.87, 1.15, 25.77], [-5.69, 1.13, 25.73], [-1.49, 7.69, 26.12], [-4.27, 7.66, 26.13], [-2.68, 4.04, 26.25], [-5.7, 6.82, 27.02], [-2.88, 6.73, 27.02], [-2.83, 5.05, 27.64], [-1.5, 5.11, 28.93], [-3.98, 4.4, 28.92], [-5.13, 7.37, 29.17], [-0.1, 1.95, 7.52], [-9.68, 2.85, 7.76], [-6.92, 3.17, 8.69], [-8.54, 2.62, 9.05], [-8.47, 0.83, 9.34], [-11.28, 0.73, 9.27], [-7.09, 7.64, 10.21], [-9.86, 7.62, 10.2], [-9.0, 3.44, 10.52], [-11.33, 6.53, 10.66], [-8.49, 6.43, 10.58], [-8.59, 4.88, 11.42], [-11.23, 2.69, 11.4], [-9.91, 0.92, 11.76], [-7.08, 0.93, 11.75], [-7.12, 4.78, 12.45], [-9.97, 4.86, 12.54], [-0.06, 6.42, 12.8], [-8.49, 1.15, 12.83], [-8.52, 2.78, 13.46], [0.0, 2.75, 13.59], [-9.88, 3.85, 14.15], [-7.15, 3.85, 14.15], [-8.51, 0.0, 14.15], [0.0, 4.95, 14.7], [-8.51, 4.91, 14.85], [-8.51, 6.55, 15.46], [0.0, 1.28, 15.48], [-9.93, 2.87, 15.82], [-7.1, 2.87, 15.82], [-7.1, 6.72, 16.53], [-9.93, 6.72, 16.53], [0.0, 5.13, 16.86], [-8.51, 2.7, 16.88], [-8.51, 1.06, 17.49], [0.0, 1.1, 17.64], [-7.15, 0.0, 18.2], [-9.88, 0.0, 18.2], [-8.51, 3.85, 18.2], [0.0, 6.59, 18.75], [-8.51, 6.64, 18.9], [-8.51, 4.99, 19.51], [0.0, 2.56, 19.53], [-9.93, 0.97, 19.87], [-7.1, 0.97, 19.87], [-7.1, 4.82, 20.58], [-9.93, 4.82, 20.58], [0.0, 6.41, 20.91], [-8.51, 1.14, 20.93], [-8.51, 2.79, 21.54], [0.0, 2.75, 21.69], [-9.88, 3.85, 22.25], [-7.15, 3.85, 22.25], [-8.51, 0.0, 22.25], [-0.0, 4.92, 22.85], [-8.51, 4.9, 22.94], [-8.53, 6.53, 23.54], [-11.33, 1.32, 23.59], [-9.91, 2.91, 23.97], [-7.07, 2.84, 23.87], [-7.13, 6.72, 24.63], [-9.94, 6.69, 24.64], [-0.07, 5.0, 24.99], [-8.44, 2.78, 24.99], [-8.53, 1.19, 25.79], [-0.03, 1.14, 25.73], [-7.14, 0.01, 26.18], [-9.93, 0.01, 26.15], [-8.07, 4.16, 25.98], [-0.07, 6.84, 26.98], [-8.56, 6.81, 27.06], [-8.6, 5.05, 27.37], [-7.78, 4.66, 28.93], [-10.15, 4.48, 27.97], [-0.43, 7.02, 29.09], [-10.27, 4.49, 42.55], [-8.38, 6.42, 42.88], [-8.38, 6.42, 39.99], [-10.28, 4.49, 39.91], [-10.27, 4.49, 37.19], [-8.38, 6.42, 37.19], [-8.38, 6.4, 34.43], [-10.28, 4.5, 34.4], [-9.78, 4.49, 29.94], [-8.35, 6.33, 31.69], [-6.49, 4.49, 42.55], [-4.6, 6.42, 42.88], [-4.6, 6.42, 39.99], [-6.49, 4.49, 39.91], [-6.49, 4.49, 37.19], [-4.6, 6.42, 37.19], [-4.59, 6.42, 34.49], [-6.49, 4.5, 34.4], [-5.94, 4.58, 29.89], [-4.52, 6.29, 31.81], [-2.71, 4.49, 42.55], [-0.81, 6.42, 42.88], [-0.81, 6.42, 39.99], [-2.71, 4.49, 39.91], [-2.71, 4.49, 37.19], [-0.81, 6.42, 37.19], [-0.82, 6.42, 34.52], [-2.7, 4.49, 34.4], [-2.62, 4.48, 30.67], [-0.92, 6.32, 31.88], [-10.27, 0.65, 42.55], [-8.38, 2.57, 42.88], [-8.38, 2.57, 39.99], [-10.28, 0.65, 39.91], [-10.27, 0.64, 37.19], [-8.38, 2.57, 37.19], [-8.39, 2.6, 34.38], [-10.28, 0.65, 34.36], [-10.26, 0.5, 31.64], [-8.43, 2.53, 31.53], [-6.49, 0.65, 42.55], [-4.6, 2.57, 42.88], [-4.6, 2.57, 39.99], [-6.49, 0.65, 39.91], [-6.49, 0.64, 37.19], [-4.6, 2.57, 37.19], [-4.6, 2.6, 34.42], [-6.49, 0.66, 34.4], [-6.54, 0.64, 31.64], [-4.56, 2.64, 31.65], [-2.71, 0.65, 42.55], [-0.81, 2.57, 42.88], [-0.81, 2.57, 39.99], [-2.71, 0.65, 39.91], [-2.71, 0.64, 37.19], [-0.81, 2.57, 37.19], [-0.81, 2.59, 34.36], [-2.71, 0.67, 34.31], [-2.72, 0.6, 31.2], [-0.76, 2.56, 31.45]], "relaxed_positions_A": [[-5.78, 1.95, 7.52], [-4.01, 2.85, 7.76], [-1.24, 3.17, 8.69], [-2.86, 2.62, 9.05], [-2.79, 0.83, 9.34], [-5.61, 0.73, 9.27], [-1.41, 7.64, 10.21], [-4.19, 7.62, 10.2], [-3.33, 3.44, 10.52], [-5.65, 6.53, 10.66], [-2.81, 6.43, 10.58], [-2.91, 4.88, 11.42], [-5.55, 2.69, 11.4], [-4.23, 0.92, 11.76], [-1.41, 0.93, 11.75], [-1.45, 4.78, 12.45], [-4.29, 4.86, 12.54], [-5.74, 6.42, 12.8], [-2.81, 1.15, 12.83], [-2.85, 2.78, 13.46], [-5.68, 2.75, 13.59], [-4.2, 3.85, 14.15], [-1.48, 3.85, 14.15], [-2.84, 0.0, 14.15], [-5.68, 4.95, 14.7], [-2.84, 4.91, 14.85], [-2.84, 6.55, 15.46], [-5.68, 1.28, 15.48], [-4.26, 2.87, 15.82], [-1.42, 2.87, 15.82], [-1.42, 6.72, 16.53], [-4.26, 6.72, 16.53], [-5.68, 5.13, 16.86], [-2.84, 2.7, 16.88], [-2.84, 1.06, 17.49], [-5.68, 1.1, 17.64], [-1.48, 0.0, 18.2], [-4.2, 0.0, 18.2], [-2.84, 3.85, 18.2], [-5.68, 6.59, 18.75], [-2.84, 6.64, 18.9], [-2.84, 4.99, 19.51], [-5.68, 2.56, 19.53], [-4.26, 0.97, 19.87], [-1.42, 0.97, 19.87], [-1.42, 4.82, 20.58], [-4.26, 4.82, 20.58], [-5.68, 6.41, 20.91], [-2.84, 1.14, 20.93], [-2.84, 2.79, 21.54], [-5.68, 2.75, 21.69], [-4.2, 3.85, 22.25], [-1.48, 3.85, 22.25], [-2.84, 0.0, 22.25], [-5.69, 4.94, 22.83], [-2.84, 4.9, 22.93], [-2.87, 6.53, 23.53], [-5.62, 1.3, 23.62], [-4.22, 2.9, 23.96], [-1.42, 2.9, 23.94], [-1.44, 6.72, 24.58], [-4.28, 6.73, 24.58], [-5.78, 5.06, 25.01], [-2.81, 2.79, 25.07], [-2.87, 1.16, 25.76], [-5.69, 1.13, 25.79], [-1.5, 7.69, 26.13], [-4.26, 7.64, 26.16], [-2.63, 4.07, 26.23], [-5.72, 6.7, 26.9], [-2.87, 6.73, 26.99], [-2.8, 5.07, 27.65], [-1.49, 5.2, 28.93], [-3.92, 4.4, 28.91], [-5.1, 7.57, 29.18], [-0.1, 1.95, 7.52], [-9.68, 2.85, 7.76], [-6.92, 3.17, 8.69], [-8.54, 2.62, 9.05], [-8.47, 0.83, 9.34], [-11.28, 0.73, 9.27], [-7.09, 7.64, 10.21], [-9.86, 7.62, 10.2], [-9.0, 3.44, 10.52], [-11.33, 6.53, 10.66], [-8.49, 6.43, 10.58], [-8.59, 4.88, 11.42], [-11.23, 2.69, 11.4], [-9.91, 0.92, 11.76], [-7.08, 0.93, 11.75], [-7.12, 4.78, 12.45], [-9.97, 4.86, 12.54], [-0.06, 6.42, 12.8], [-8.49, 1.15, 12.83], [-8.52, 2.78, 13.46], [0.0, 2.75, 13.59], [-9.88, 3.85, 14.15], [-7.15, 3.85, 14.15], [-8.51, 0.0, 14.15], [0.0, 4.95, 14.7], [-8.51, 4.91, 14.85], [-8.51, 6.55, 15.46], [0.0, 1.28, 15.48], [-9.93, 2.87, 15.82], [-7.1, 2.87, 15.82], [-7.1, 6.72, 16.53], [-9.93, 6.72, 16.53], [0.0, 5.13, 16.86], [-8.51, 2.7, 16.88], [-8.51, 1.06, 17.49], [0.0, 1.1, 17.64], [-7.15, 0.0, 18.2], [-9.88, 0.0, 18.2], [-8.51, 3.85, 18.2], [0.0, 6.59, 18.75], [-8.51, 6.64, 18.9], [-8.51, 4.99, 19.51], [0.0, 2.56, 19.53], [-9.93, 0.97, 19.87], [-7.1, 0.97, 19.87], [-7.1, 4.82, 20.58], [-9.93, 4.82, 20.58], [0.0, 6.41, 20.91], [-8.51, 1.14, 20.93], [-8.51, 2.79, 21.54], [0.0, 2.75, 21.69], [-9.88, 3.85, 22.25], [-7.15, 3.85, 22.25], [-8.51, 0.0, 22.25], [-0.0, 4.93, 22.84], [-8.51, 4.9, 22.93], [-8.54, 6.53, 23.53], [-11.33, 1.33, 23.63], [-9.91, 2.92, 23.97], [-7.08, 2.83, 23.87], [-7.13, 6.75, 24.6], [-9.95, 6.7, 24.62], [-0.07, 5.04, 25.01], [-8.44, 2.79, 25.0], [-8.53, 1.2, 25.78], [-0.02, 1.14, 25.77], [-7.14, -0.01, 26.19], [-9.92, 0.0, 26.15], [-8.07, 4.18, 25.98], [-0.06, 6.79, 26.92], [-8.56, 6.81, 27.05], [-8.58, 5.05, 27.4], [-7.71, 4.73, 28.94], [-10.1, 4.48, 28.04], [-0.41, 7.08, 29.06], [-10.22, 4.57, 42.48], [-8.33, 6.49, 42.82], [-8.33, 6.49, 39.92], [-10.22, 4.57, 39.84], [-10.22, 4.57, 37.12], [-8.33, 6.49, 37.12], [-8.34, 6.51, 34.35], [-10.22, 4.58, 34.39], [-9.66, 4.55, 29.99], [-8.28, 6.41, 31.66], [-6.44, 4.57, 42.48], [-4.55, 6.49, 42.82], [-4.55, 6.49, 39.92], [-6.44, 4.57, 39.84], [-6.44, 4.57, 37.12], [-4.55, 6.49, 37.12], [-4.56, 6.53, 34.4], [-6.45, 4.58, 34.4], [-5.84, 4.68, 29.86], [-4.48, 6.33, 31.76], [-2.65, 4.57, 42.48], [-0.76, 6.49, 42.82], [-0.76, 6.49, 39.92], [-2.65, 4.57, 39.84], [-2.65, 4.57, 37.12], [-0.76, 6.49, 37.12], [-0.74, 6.53, 34.42], [-2.64, 4.58, 34.39], [-2.56, 4.52, 30.65], [-0.82, 6.38, 31.79], [-10.22, 0.72, 42.48], [-8.33, 2.65, 42.82], [-8.33, 2.64, 39.92], [-10.22, 0.72, 39.84], [-10.22, 0.72, 37.12], [-8.33, 2.64, 37.12], [-8.34, 2.64, 34.27], [-10.22, 0.74, 34.4], [-10.17, 0.58, 31.77], [-8.37, 2.59, 31.52], [-6.44, 0.72, 42.48], [-4.55, 2.65, 42.82], [-4.55, 2.64, 39.92], [-6.44, 0.72, 39.84], [-6.44, 0.72, 37.12], [-4.55, 2.64, 37.12], [-4.55, 2.67, 34.34], [-6.44, 0.75, 34.39], [-6.5, 0.72, 31.7], [-4.53, 2.72, 31.65], [-2.65, 0.72, 42.48], [-0.76, 2.65, 42.82], [-0.76, 2.64, 39.92], [-2.65, 0.72, 39.84], [-2.65, 0.72, 37.12], [-0.76, 2.64, 37.12], [-0.74, 2.65, 34.28], [-2.65, 0.75, 34.32], [-2.67, 0.67, 31.56], [-0.71, 2.6, 31.44]], "largest_force_eV_per_A": 0.212}, "notes_on_the_results": {"known_limit": "Against measurements of liquid metals on crystals with a gap, this method's works of separation did worse than predicting no change. They are those of ideal, clean faces, and can be many times the measured ones, above all on diamond, SiC and nitrides. Where our DFT code holds a lanthanide's 4f shell in the core, it uses pslibrary's PAW files with an added f projector. That projector was set by agreement with VASP, so a repeat in VASP isn't wholly independent. ", "warnings": ["The joined cell has rearranged, moving an atom of Bi in Bi₂Al₄O₉ by 1.3 Å and an atom of Ho in HoS by 1.9 Å, and another search could end elsewhere.", "The crystals have begun to react or mix, and the values include that. These atoms have lost at least half of their shortest bonds to their own crystal, and are bonded to the other: 1 Bi of Bi₂Al₄O₉ (from O to S)."]}, "run_times": ["structure search with the learned potential PET-MAD and D3 (210 atoms): 654 s on 16 vCPUs (AMD EPYC).", "r²SCAN+rVV10 potentials and edges of a bulk crystal in our DFT code (30 atoms): 7 s on 16 vCPUs (AMD EPYC).", "HSE06 band edges of a bulk crystal in our DFT code (30 atoms): 16 s on 60 vCPUs (AMD EPYC).", "r²SCAN+rVV10 relaxation of a slab in our DFT code, 3 runs (60 to 210 atoms): 73 to 996 s each on 16 vCPUs (AMD EPYC, Intel Xeon).", "r²SCAN+rVV10 single point of a slab in our DFT code (210 atoms): 476 s on 60 vCPUs (Intel Xeon).", "r²SCAN+rVV10 single point of a slab in our DFT code, 2 runs (60 to 150 atoms): 79 to 166 s each on 16 vCPUs (AMD EPYC, Intel Xeon)."]}